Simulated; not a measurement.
{"property": "nucleation of a metal on a surface: a small cluster, flat against heaped", "metal": "In", "atoms": 6, "substrate": "α-cristobalite SiO₂(101) with 4.9 single silanols per nm²", "series": ["In clusters on α-cristobalite SiO₂(101) with 4.9 single silanols per nm², by the number of atoms", "Clusters of 6 atoms on α-cristobalite SiO₂(101) with 4.9 single silanols per nm², by the metal", "Clusters of 6 In atoms, by the substrate"], "slab": "The slab was cut from the bulk crystal, with two sheets of tetrahedra. Its lowest layers are held at the bulk's places, and their cut bonds are capped with H. Its top was annealed with the learned potential PET-MAD-S 1.6, and r²SCAN+rVV10 then chose among several forms. Its cell has 112 atoms.", "method": "Plane-wave PAW DFT, with a dipole correction, a 2×2 k-mesh and 0.03 eV of Gaussian smearing, from which the energies are extrapolated to none. r²SCAN+rVV10 (cutoff 570 eV) chose the structures. PBEsol (510 eV) and rev-vdW-DF2 (510 eV) relaxed those again wherever they give a value, with no wider search. All are on r²SCAN+rVV10's lattice. HSE06+D3(BJ) (510 eV) gives single points on r²SCAN+rVV10's structures. In the DFT code each final energy had a search for lower electronic states with collinear spins, which doesn't try every magnetic order. There is no spin–orbit, zero-point or thermal term, and no vibrations were calculated. The free atom is in each method's lowest state, which needn't be the real atom's.", "search": "The learned potentials PET-MAD-S v1.6.0 and PET-OMat-S v1.0.0 (with D3) and a third one relaxed 510 random, grown and altered starts, and any that split or came within 4.3 Å of its periodic image was dropped. r²SCAN+rVV10 at 450 eV on a 1×1 k-mesh shifted off Γ began to relax 22 of their low structures, and went on with 7, of which 3 had the full settings. A potential also chose some of the relaxations' steps, but every structure here ends on DFT's own forces (at most 0.06 eV/Å, or 0.08 in the other relaxed methods).", "definitions": "A cluster is heaped if an atom sits on top of others, or stands over 1.2 Å above one and clearly further from the slab, so an upright one counts. Any other is called flat, and can be tilted, puckered or even three-dimensional. Either may be a saddle. One under which a bond of the slab has parted counts apart, as reacted. Reactions, alloying and defects weren't searched for. But for their difference, the energies are of the lower of flat and heaped, and a positive binding is a gain.", "known_errors": "This method missed our own marks against measurements. In r²SCAN+rVV10, dimers' binding on metals had a median error of 47% (0.09 eV; always guessing the measured median gives 34%), too strong in 6 of 14, with the right sign in 10 of 11 changes over 0.1 eV. Lone atoms' binding, nearly all on metals, had a median error of 26% (0.53 eV; always guessing the measured median gives 15%), too strong in 21 of 26, with the right sign in 48 of 62 changes over 0.1 eV. Whether the flat cluster of six is the lower gave the observed wetting in 50 of 59 pairs, and wrongly said 'wets' in 9 and 'does not wet' in 0, while guessing that metals alone are wetted gets 50. No nitride, silica or passivated face was among these. A search of twice the effort from another seed, on 25 random pairs of this sort, ended over 0.1 eV lower for 8 of 129 structures and as much higher for 1 (by at most 1.2 eV, or 11% of that one's binding against free atoms). It found 6 forms that the first hadn't, and missed 3. With a denser mesh (and a metal one layer thicker) or a wider sheet, the binding per atom of 12 clusters of four against free atoms moved by at most 0.09 eV (2%). Heaped less flat moved by at most 0.11 eV (10% of its mean size), but for one case whose new search missed the lowest heap, by 2.0 eV.", "doubts": ["Some of these results are doubtful; see the notes after them."], "note": "Its flat form's atoms differ in height by 1.1 Å, so that form isn't a level layer.", "energies_eV": {"heaped less flat, for the whole cluster (positive if flat is lower)": {"r²SCAN+rVV10": -0.22, "PBEsol": -0.2, "rev-vdW-DF2": -0.15, "HSE06+D3(BJ)": -0.13}, "binding per atom, against lone adatoms": {"r²SCAN+rVV10": 1.06, "PBEsol": 1.19, "rev-vdW-DF2": 1.02, "HSE06+D3(BJ)": 0.95}, "binding of the last atom, against a lone adatom": {"r²SCAN+rVV10": 1.66, "PBEsol": 1.96, "rev-vdW-DF2": 1.62}, "binding per atom, against free atoms": {"r²SCAN+rVV10": 1.74, "PBEsol": 1.79, "rev-vdW-DF2": 1.63, "HSE06+D3(BJ)": 1.71}, "binding against two clusters, of 4 and 2 atoms": {"r²SCAN+rVV10": 2.21, "PBEsol": 2.67, "rev-vdW-DF2": 2.15, "HSE06+D3(BJ)": 1.84}, "binding against two clusters, of 3 and 3 atoms": {"r²SCAN+rVV10": 2.8, "PBEsol": 3.19, "rev-vdW-DF2": 2.68}}, "agreement_on_the_sign": {"heaped less flat, for the whole cluster (positive if flat is lower)": "all 4 methods agree", "binding per atom, against lone adatoms": "all 4 methods agree"}, "structures_in_r²SCAN+rVV10": {"surface_cell_ang": [[12.86, 0.0], [-2.05, 12.69]], "flat": {"shape": "three-dimensional", "raised_atoms": 0, "distances_between_neighbours_ang": [2.8, 2.85, 2.85, 2.88, 2.89, 2.97, 3.02, 3.79], "each_atom's_nearest_in_the_slab_ang": ["H 3.10, H 3.37, O 3.41, H 3.47", "H 3.26", "H 2.79", "H 3.19, H 3.37, H 3.47", "O 2.69", "O 2.54"], "heights_over_the_clean_slab's_highest_atom_but_H_ang": [1.93, 1.9, 2.95, 2.94, 2.31, 2.45], "largest_move_of_a_slab_atom_but_H_ang": 0.37, "bader_charge_e": 0.27, "atoms'_Hirshfeld_moments_muB": [0.0, 0.0, 0.0, 0.0, 0.0, 0.0], "moment_of_the_cell_muB": 0.0, "highest_filled_and_lowest_empty_level_on_the_mesh_from_the_vacuum_eV": [-4.47, -3.53], "binding_within_the_cluster_lifted_off_and_frozen_eV": 9.0, "binding_of_that_frozen_cluster_to_the_slab_eV": 1.22, "distance_to_its_periodic_image_ang": 7.4, "atoms_from_its_middle_ang": ["In -2.80 -0.87 -0.49", "In -0.94 -3.06 -0.51", "In 0.85 -1.10 0.54", "In -1.03 1.05 0.52", "In 2.91 0.82 -0.10", "In 1.01 3.16 0.04"], "nearest_slab_atoms_ang": ["O 0.44 2.92 -2.43", "O 4.06 -0.12 -2.34", "H 0.14 -0.40 -2.07", "H 0.32 1.96 -2.54", "H -4.44 -3.22 -1.67", "H 4.01 -1.08 -2.34", "H -2.96 2.27 -1.96"]}, "heaped": {"shape": "three-dimensional", "raised_atoms": 2, "distances_between_neighbours_ang": [2.83, 2.86, 2.86, 2.87, 2.9, 2.92, 2.96, 3.31, 3.5], "each_atom's_nearest_in_the_slab_ang": ["H 3.15, H 3.24, O 3.29", "H 2.93, H 3.07", "O 3.14, O 3.18", "H 3.40", "O 2.98, H 3.22", "O 5.05"], "heights_over_the_clean_slab's_highest_atom_but_H_ang": [2.63, 1.32, 1.39, 3.43, 2.46, 4.73], "largest_move_of_a_slab_atom_but_H_ang": 0.36, "bader_charge_e": 0.23, "atoms'_Hirshfeld_moments_muB": [0.0, 0.0, 0.0, 0.0, 0.0, 0.0], "moment_of_the_cell_muB": 0.0, "highest_filled_and_lowest_empty_level_on_the_mesh_from_the_vacuum_eV": [-4.44, -3.61], "binding_within_the_cluster_lifted_off_and_frozen_eV": 9.52, "binding_of_that_frozen_cluster_to_the_slab_eV": 0.92, "distance_to_its_periodic_image_ang": 8.7, "atoms_from_its_middle_ang": ["In -2.20 -0.78 -0.03", "In -1.16 1.51 -1.34", "In 2.08 0.19 -1.27", "In 0.75 1.80 0.77", "In 0.81 -2.15 -0.20", "In -0.28 -0.58 2.07"], "nearest_slab_atoms_ang": ["H 0.84 3.47 -2.19", "O -0.88 -2.26 -2.65", "H -4.06 0.79 -2.04", "O 4.70 0.70 -2.92", "O 0.54 -0.44 -3.98", "H -0.88 -3.23 -2.71", "H -3.74 -2.13 -2.54"]}}, "states_in_HSE06+D3(BJ)": {"flat": {"moment_of_the_cell_muB": 0.0, "highest_filled_and_lowest_empty_level_on_the_mesh_from_the_vacuum_eV": [-4.48, -3.35]}, "heaped": {"moment_of_the_cell_muB": 0.0, "highest_filled_and_lowest_empty_level_on_the_mesh_from_the_vacuum_eV": [-4.48, -3.39]}, "clean slab": {"band_edges_from_the_vacuum_on_a_2x2_mesh_through_Gamma_eV": [-9.17, -1.4]}, "D3's_part_of_heaped_less_flat_which_can_jump_with_coordination_eV": 0.12}, "lone_adatom": {"binding_against_the_free_atom_eV": {"r²SCAN+rVV10": 0.69, "PBEsol": 0.6, "rev-vdW-DF2": 0.61, "HSE06+D3(BJ)": 0.76}, "in_r²SCAN+rVV10": {"each_atom's_nearest_in_the_slab_ang": ["H 2.71, O 2.71, O 2.73, H 2.96, H 3.02"], "heights_over_the_clean_slab's_highest_atom_but_H_ang": [1.59], "largest_move_of_a_slab_atom_but_H_ang": 0.36, "bader_charge_e": 0.17, "atoms'_Hirshfeld_moments_muB": [0.7], "moment_of_the_cell_muB": 1.0, "highest_filled_and_lowest_empty_level_on_the_mesh_from_the_vacuum_eV": [-3.19, -1.83]}}, "free_atom's_unpaired_electrons": {"r²SCAN+rVV10": 1.0, "PBEsol": 1.0, "rev-vdW-DF2": 1.0, "HSE06+D3(BJ)": 1.0}, "clean_slab_in_r²SCAN+rVV10": {"band_edges_from_the_vacuum_on_a_2x2_mesh_through_Gamma_eV": [-8.31, -1.59]}, "other_runs": "Those of the lone adatom, the clean slab and the other references are in this pair's record of two atoms, and each smaller cluster's in its own.", "notes_on_the_results": {"doubts": ["With 4 In a learned potential gave a lower structure that came too near its periodic image, such as an endless chain, so a larger cell may hold a lower and longer shape."]}, "run_times": ["relaxations with a learned potential, and not DFT, 5 runs (118 atoms): 1 to 46 s each on one shared H100.", "search for a cluster's structures on the learned potential PET-MAD-S v1.6.0 (118 atoms): 756 s on 8 vCPUs (Intel Xeon).", "search for a cluster's structures on the learned potential PET-OMat-S v1.0.0 (118 atoms): 1,174 s on 8 vCPUs (AMD EPYC).", "r²SCAN+rVV10 points of a first look at a cluster, in the DFT code, 7 runs (118 atoms): 115 to 413 s each on 8 vCPUs (AMD EPYC, Intel Xeon).", "r²SCAN+rVV10 points of a first look at a cluster (first steps chosen on PET-MAD-S v1.6.0, corrected to them), in the DFT code, 9 runs (118 atoms): 117 to 468 s each on 8 vCPUs (AMD EPYC, AMD EPYC 9755, Intel Xeon).", "r²SCAN+rVV10 points of a first look at a cluster (first steps chosen on PET-OMat-S v1.0.0, corrected to them), in the DFT code, 6 runs (118 atoms): 88 to 785 s each on 8 vCPUs (AMD EPYC, Intel Xeon).", "r²SCAN+rVV10 points that relax a cluster, in the DFT code, 5 runs (118 atoms): 63 to 269 s each on 8 vCPUs (AMD EPYC, Intel Xeon).", "r²SCAN+rVV10 points that relax a cluster (first steps chosen on PET-MAD-S v1.6.0, corrected to them), in the DFT code, 2 runs (118 atoms): 53 to 112 s each on 8 vCPUs (AMD EPYC).", "r²SCAN+rVV10 points that relax a cluster, with the search for lower states, in the DFT code, 3 runs (118 atoms): 535 to 823 s each on 16 vCPUs (AMD EPYC 9755, Intel Xeon).", "PBEsol points that relax a cluster, with the search for lower states, in the DFT code, 2 runs (118 atoms): 197 to 397 s each on 16 vCPUs (AMD EPYC 9755, Intel Xeon).", "rev-vdW-DF2 points that relax a cluster, with the search for lower states, in the DFT code, 2 runs (118 atoms): 236 to 375 s each on 16 vCPUs (Intel Xeon).", "HSE06+D3(BJ) single point of a cluster on its slab, with the search for lower states, in the DFT code, 2 runs (118 atoms): 746 to 762 s each on 32 vCPUs (AMD EPYC).", "r²SCAN+rVV10 single points of a cluster lifted off its slab, with the search for lower states, in the DFT code, 2 runs (6 atoms): 235 to 250 s each on 8 vCPUs (AMD EPYC)."]}